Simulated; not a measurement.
{"reaction": "IrCl(CO)2 + CH4 → IrH(CH3)Cl(CO)2", "what": "Oxidative addition in the gas: the metal inserts into the C–H bond of CH4.", "about": "One reaction of two uncharged molecules in the gas. The first is a precursor for atomic layer or chemical vapour deposition, a fragment of one or the product of its earlier exchanges, and the other a co-reactant, etchant, by-product or radical that it may meet. Such reactions run where doses overlap, and are only analogues of those on a surface. The reaction was listed by rule, so the same pair may react faster in another way, and its molecules may never have been made. Each is taken as a monomer, though some, such as BH3 and many of Al's, dimerise. Formulas show which atoms are joined, and no multiple bonds.", "method": {"program": "PySCF 2.15.1, in Gaussian basis sets with density fitting. Elements beyond Kr have scalar-relativistic core potentials, and lighter ones no relativity.", "search": "The learned potential OrbMol-v2 searched each molecule's shapes, conformers and spins. It sought the path from random guesses with the bonds half made, and by drawing the free molecules together, and followed each saddle down on both sides. Isomers of one complex are taken to interconvert freely.", "structures": "The lowest few forms of each molecule and the lowest path's saddles were relaxed in ωB97X-D3(BJ), in def2-TZVP with def2-SVP on C and H. So were that path's intermediates, and the reactants' complex and the deepest one where the potential binds them by over 34 kJ/mol, in one whole spin. That functional also gave the harmonic vibrations (by finite differences), the dipoles, the Mayer bond orders and the Hirshfeld charges, whose free atoms are spherical, spin-restricted Hartree–Fock ones.", "energies": "Single points on those structures in def2-TZVPD, with no counterpoise correction. ωB97M-V is the main method, and each molecule has the spin that is lowest in it. Open shells are unrestricted, and so is a singlet saddle, pair's complex or molecule with a partly filled d shell, where ωB97X-D3(BJ) finds that lower. Those states were tested for stability only in that functional, from which the others start. The d⁰ molecules of Cr, Ru and Os were tested too, unless a doubt says otherwise, but are taken as open shells only where all four functionals prefer that by 8 kJ/mol or more, since exact exchange favours it. Other singlet molecules are restricted and untested. r²SCAN has no exact exchange, and usually puts barriers too low. Spin–orbit coupling is left out, but for the levels of free O, OH and halogen atoms, which are from separate first-order PBE0 runs in our DFT code.", "CCSD(T)": "On restricted Hartree–Fock orbitals with a frozen core, in def2-TZVPP, plus MP2's change on going to def2-QZVPP. It isn't extrapolated to a complete basis. Transition metals' outer s and p shells, and the d shells of Ga to Br and In to I, are correlated in these valence bases with no counterpoise correction, which overbinds their saddles and complexes (by up to 26 kJ/mol, or 39%, in a few tests in MP2).", "thermal_terms": "Ideal gases at 1 bar, of rigid rotors with unscaled harmonic vibrations, each in one conformer. The entropy of modes under about 100 cm⁻¹ is damped by Grimme's formula. All the methods share these terms.", "rates": "Transition-state theory from the free reactants over each saddle, with Eckart's tunnelling. That is in series with their meeting, as hard spheres 5 Å across, and with the products' parting, by detailed balance with such a meeting (or for a single product, with its falling apart at kT/h). They're forward rates, in the limit of high pressure, with any complex in a steady state. An error of 10 kJ/mol changes one eightfold at 300 °C. The shared entropies' error can be tenfold too, and isn't in the spread."}, "known_errors": ["Against measurements on small molecules, ωB97M-V missed three of our five marks. Its reaction enthalpies are off by 7 kJ/mol on average (8%) in 27 cases with no transition metal, which passed, and by 20 (24%) in 14 with one, which missed. Its 16 rates of abstraction are off threefold on average, which passed. Its 12 other rates are off twentyfold, and their changes between like cases by 106%, which missed. The worst are its only two of transition metals: Ti(NMe2)4 with NH3 is ten million times too slow, for no known reason, and Fe(CO)4 with H2, which changes spin, 20,000 times too fast. Its 20 activation energies are off by 7 kJ/mol (42%), which missed. In that order CCSD(T), which lacks that Ti case, is off by 6%, 16%, elevenfold, eightfold and 21%. Four more cases have no calculated rate. Nearly all the rates are of silanes and germanes, and none is of Mo, W, Ru, Rh or Ir, nor of an exchange between centres, a silylation, an addition to an oxo or a transfer of O.", "In 47 random cases with a rate, most of them small, a separate search from other random starts gave one over ten times higher in 1 (2%), by 300,000 times, and over ten times lower in 2.", "DFT refines only the potential's lowest saddle for a stage, unless that fails. "], "molecules": {"IrCl(CO)2": {"spin": "singlet", "charges_e": ["Ir +0.11"], "dipole_D": 1.59, "symmetry_number": 2}, "CH4": {"spin": "singlet", "reacting_bonds": ["C–H 1.10 Å, order 1.00"], "dipole_D": 0.0, "symmetry_number": 12}, "IrH(CH3)Cl(CO)2": {"spin": "singlet", "reacting_bonds": ["Ir–C 2.09 Å, order 0.88", "Ir–H 1.53 Å, order 0.94"], "charges_e": ["Ir +0.21"], "dipole_D": 3.36, "symmetry_number": 1}}, "the_parted_bond_in_the_product": "C–H 2.62 Å, order 0.02", "reaction_enthalpy_at_298_K_kJ_mol": {"ωB97M-V": -9.3, "PW6B95-D3(BJ)": 10.7, "PBE0-D3(BJ)": 0.7, "r²SCAN-D4": 0.7, "CCSD(T)": -1.0, "range": "20.0 kJ/mol, of values near zero", "signs": "differ"}, "of_which_zero_point_kJ_mol": 1.2, "reaction_entropy_at_298_K_J_mol_K": -132.1, "ωB97M-V_reaction_free_energy_at_1_bar_kJ_mol": {"100 °C": 40.1, "200 °C": 53.2, "300 °C": 66.1, "400 °C": 78.7}, "paths": [{"whole_spin": "singlet", "tries": 240, "path": "The lowest found. A lower one may exist.", "stages": [{"saddle_between": "the reactants' complex and the product, by descents in DFT", "imaginary_mode_cm-1": "920i", "enthalpy_over_the_free_reactants_at_298_K_kJ_mol": {"ωB97M-V": 30.2, "PW6B95-D3(BJ)": 43.6, "PBE0-D3(BJ)": 33.0, "r²SCAN-D4": 33.4, "CCSD(T)": 35.1, "range": "13.4 kJ/mol, 38% of their mean size", "signs": "agree"}, "of_which_zero_point_kJ_mol": -2.5, "entropy_at_298_K_J_mol_K": -137.4, "parting": ["C–H 1.65 Å, order 0.29"], "forming": ["Ir–C 2.14 Å, order 0.67", "Ir–H 1.58 Å, order 0.73"], "charge_on_the_first_reactants_atoms_e": -0.05, "structure_Å": "Ir 0.00 0.00 0.00; C -1.34 -0.10 1.42; O -2.17 -0.08 2.19; C 1.23 0.94 1.04; O 2.00 1.51 1.66; Cl -1.40 -1.32 -1.30; C 1.26 0.16 -1.73; H 0.14 1.16 -1.06; H 0.72 0.09 -2.68; H 1.74 -0.82 -1.54; H 2.03 0.93 -1.77"}], "lowest_complexes_found": [{"what": "the reactants' complex", "enthalpy_over_the_free_reactants_at_298_K_kJ_mol": {"ωB97M-V": -37.6, "PW6B95-D3(BJ)": -29.7, "PBE0-D3(BJ)": -34.0, "r²SCAN-D4": -30.8, "range": "7.9 kJ/mol, 24% of their mean size", "signs": "agree"}, "entropy_at_298_K_J_mol_K": -136.9, "parting": ["C–H 1.12 Å, order 0.87"], "forming": ["Ir–C 2.43 Å, order 0.23", "Ir–H 2.08 Å, order 0.13"], "other_bonds_between_the_two": ["Ir–H 2.09 Å, order 0.13"], "charge_on_the_first_reactants_atoms_e": -0.16}]}], "rates": {"°C": [100, 200, 300, 400], "log10_rate_constant_cm3_per_molecule_and_s": {"ωB97M-V": [-17.6, -16.5, -15.8, -15.3], "PW6B95-D3(BJ)": [-19.4, -18.0, -17.0, -16.3], "PBE0-D3(BJ)": [-18.0, -16.9, -16.1, -15.5], "r²SCAN-D4": [-18.0, -16.9, -16.1, -15.5], "CCSD(T)": [-18.2, -17.1, -16.3, -15.7], "range": [1.8, 1.5, 1.2, 1.0]}, "ωB97M-V_log10_chance_per_collision": [-8.3, -7.4, -6.7, -6.2], "ωB97M-V_limited_at_300_°C_by": "a saddle", "ωB97M-V_tunnelling_factor_at_the_highest_saddle": [1.8, 1.4, 1.3, 1.2]}, "doubts": ["A single product has to lose its energy in collisions, so at a reactor's low pressure the rate can be far lower, or the product may fall apart in another way."], "run_times": ["search over shapes, conformers and spins, with the learned potential OrbMol-v2, 3 runs (5 to 11 atoms): 9 to 41 s each on 4 vCPUs (AMD EPYC, Intel Xeon).", "ωB97X-D3(BJ) relaxations and vibrations, and single points in four functionals, in PySCF (6 atoms): 1,696 s on 16 vCPUs (AMD EPYC).", "ωB97X-D3(BJ) relaxations and vibrations, and single points in four functionals, in PySCF (5 atoms): 15 s on 4 vCPUs (AMD EPYC).", "ωB97X-D3(BJ) relaxations and vibrations, and single points in four functionals, in PySCF (11 atoms): 975 s on 8 vCPUs (AMD EPYC).", "search for a reaction's path, with the learned potential OrbMol-v2, 2 runs (11 atoms): 262 to 339 s each on 16 vCPUs (AMD EPYC).", "ωB97X-D3(BJ) saddle search and vibrations, and single points in four functionals, in PySCF (11 atoms): 1,279 s on 8 vCPUs (AMD EPYC).", "ωB97X-D3(BJ) relaxation of a complex, its vibrations, and single points in four functionals, in PySCF (11 atoms): 724 s on 8 vCPUs (AMD EPYC).", "CCSD(T) in a triple-zeta basis, and MP2 in that and a quadruple-zeta one, in PySCF, 2 runs (11 atoms): 1,647 to 1,899 s each on 16 vCPUs (AMD EPYC).", "CCSD(T) in a triple-zeta basis, and MP2 in that and a quadruple-zeta one, in PySCF (6 atoms): 553 s on 8 vCPUs (AMD EPYC).", "CCSD(T) in a triple-zeta basis, and MP2 in that and a quadruple-zeta one, in PySCF (5 atoms): 7 s on 4 vCPUs (AMD EPYC)."]}